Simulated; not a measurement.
{"series": "Covers on the 1.28 nm (0001) film of WC (WC type) with both faces ending in W", "what_changes": "the element on its upper face, at 6.8 atoms per nm²", "about": "These values are gathered from the members' own records, and the series may have further members that aren't given here. A pair of members is compared in the methods that have both. The methods disagree on it if two put it in opposite orders, each by more than any stated margin, and it's otherwise too close to tell if one is within that margin. Signs are counted likewise. A percentage is null where the mean size is within the margin. Agreement between methods doesn't show that they're right.", "quantities": [{"quantity": "the change in the ballistic conductance along [11-20], in % of the bare film's", "methods_and_checks": ["Plane-wave DFT in VASP, for perfect, free-standing cuts through the crystal, relaxed in r²SCAN, and scaled to each other method's lattice. The cover has one atom in every 2 repeats of the bare film, or 6.8 per nm². It's perfectly ordered, so it changes the bands but scatters nothing. Its atoms lie 2.9 Å apart, in rows that are 5.1 Å apart and run at 60° to [11-20] and 30° to [1-100]. PBEsol+SOC has spin–orbit coupling. Sizes are nominal. The ballistic conductance counts the open channels at 300 K, and isn't a resistivity. It hasn't been checked against measurements."], "members": [{"member": "Cl", "note": "Cl atoms this close in their rows probably repel one another, so they bind more weakly than in a sparser cover, and their overlap may be much of the change in conductance.", "r²SCAN": -15.0, "PBEsol": -14.0, "RPBE": -14.0, "PBEsol+SOC": -11.0}, {"member": "F", "r²SCAN": -15.0, "PBEsol": -14.0, "RPBE": -14.0, "PBEsol+SOC": -10.0}, {"member": "H", "r²SCAN": -7.0, "PBEsol": 0.0, "RPBE": -4.0, "PBEsol+SOC": 1.0}, {"member": "N", "r²SCAN": 14.0, "PBEsol": 16.0, "RPBE": 16.0, "PBEsol+SOC": 9.0}, {"member": "O", "r²SCAN": -8.0, "PBEsol": -10.0, "RPBE": -9.0, "PBEsol+SOC": -13.0}], "agreement": {"margin": 3.0, "all methods": {"on_each_member's_sign": {"agree": 4, "disagree": 0, "too_close_to_tell": 1}, "on_each_pair's_order": {"agree": 6, "disagree": 0, "too_close_to_tell": 4}}, "PBEsol against r²SCAN": {"on_each_member's_sign": {"agree": 4, "disagree": 0, "too_close_to_tell": 1}, "on_each_pair's_order": {"agree": 8, "disagree": 0, "too_close_to_tell": 2}, "mean_difference": 1.8, "mean_absolute_difference_as_percent_of_the_mean_size": 22.0, "mean_absolute_difference_in_changes_between_members_as_percent_of_their_mean_size": 28.8}, "RPBE against r²SCAN": {"on_each_member's_sign": {"agree": 5, "disagree": 0}, "on_each_pair's_order": {"agree": 8, "disagree": 0, "too_close_to_tell": 2}, "mean_difference": 1.2, "mean_absolute_difference_as_percent_of_the_mean_size": 13.6, "mean_absolute_difference_in_changes_between_members_as_percent_of_their_mean_size": 13.6}, "PBEsol+SOC against r²SCAN": {"on_each_member's_sign": {"agree": 4, "disagree": 0, "too_close_to_tell": 1}, "on_each_pair's_order": {"agree": 6, "disagree": 0, "too_close_to_tell": 4}, "mean_difference": 1.4, "mean_absolute_difference_as_percent_of_the_mean_size": 45.8, "mean_absolute_difference_in_changes_between_members_as_percent_of_their_mean_size": 54.5}}}, {"quantity": "the change in the ballistic conductance along [1-100], in % of the bare film's", "methods_and_checks": ["Plane-wave DFT in VASP, for perfect, free-standing cuts through the crystal, relaxed in r²SCAN, and scaled to each other method's lattice. The cover has one atom in every 2 repeats of the bare film, or 6.8 per nm². It's perfectly ordered, so it changes the bands but scatters nothing. Its atoms lie 2.9 Å apart, in rows that are 5.1 Å apart and run at 60° to [11-20] and 30° to [1-100]. PBEsol+SOC has spin–orbit coupling. Sizes are nominal. The ballistic conductance counts the open channels at 300 K, and isn't a resistivity. It hasn't been checked against measurements."], "members": [{"member": "Cl", "note": "Cl atoms this close in their rows probably repel one another, so they bind more weakly than in a sparser cover, and their overlap may be much of the change in conductance.", "r²SCAN": -12.0, "PBEsol": -10.0, "RPBE": -10.0, "PBEsol+SOC": -9.0}, {"member": "F", "r²SCAN": -13.0, "PBEsol": -12.0, "RPBE": -12.0, "PBEsol+SOC": -9.0}, {"member": "H", "r²SCAN": -1.0, "PBEsol": 5.0, "RPBE": 1.0, "PBEsol+SOC": 3.0}, {"member": "N", "r²SCAN": 13.0, "PBEsol": 17.0, "RPBE": 15.0, "PBEsol+SOC": 9.0}, {"member": "O", "r²SCAN": -12.0, "PBEsol": -12.0, "RPBE": -12.0, "PBEsol+SOC": -14.0}], "agreement": {"margin": 3.0, "all methods": {"on_each_member's_sign": {"agree": 4, "disagree": 0, "too_close_to_tell": 1}, "on_each_pair's_order": {"agree": 7, "disagree": 0, "too_close_to_tell": 3}}, "PBEsol against r²SCAN": {"on_each_member's_sign": {"agree": 4, "disagree": 0, "too_close_to_tell": 1}, "on_each_pair's_order": {"agree": 7, "disagree": 0, "too_close_to_tell": 3}, "mean_difference": 2.6, "mean_absolute_difference_as_percent_of_the_mean_size": 25.5, "mean_absolute_difference_in_changes_between_members_as_percent_of_their_mean_size": 23.8}, "RPBE against r²SCAN": {"on_each_member's_sign": {"agree": 4, "disagree": 0, "too_close_to_tell": 1}, "on_each_pair's_order": {"agree": 7, "disagree": 0, "too_close_to_tell": 3}, "mean_difference": 1.4, "mean_absolute_difference_as_percent_of_the_mean_size": 13.7, "mean_absolute_difference_in_changes_between_members_as_percent_of_their_mean_size": 7.9}, "PBEsol+SOC against r²SCAN": {"on_each_member's_sign": {"agree": 4, "disagree": 0, "too_close_to_tell": 1}, "on_each_pair's_order": {"agree": 7, "disagree": 0, "too_close_to_tell": 3}, "mean_difference": 1.0, "mean_absolute_difference_as_percent_of_the_mean_size": 33.3, "mean_absolute_difference_in_changes_between_members_as_percent_of_their_mean_size": 34.9}}}]}